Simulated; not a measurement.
{"material": "Pm-3m Ba₃SnO(100) on Pnma Ca₂GeO₄(010)", "family": "metals on semiconductors and insulators", "design": {"substrate": "Ca2GeO4", "film": "Ba3SnO", "fit": 1}, "method": "One abrupt interface between two stoichiometric slabs in vacuum, at 0 K, with the film strained to the substrate. Indices are on the axes of each space group's standard setting. Each crystal was relaxed beforehand in r²SCAN+rVV10 in VASP. The learned potential PET-MAD ranked its faces and endings, and with D3 chose the arrangement, and but for magnetic metals and some other magnets set the film's thinning and inner displacements and each slab's far face, which DFT holds as they are. r²SCAN+rVV10 in our DFT code (PAW, 480 eV, dipole correction) relaxed up to 6 Å on each side of the interface, and the same atoms of each slab alone, for up to three pairs of endings. The values are those of the pair with the highest work of separation less the cost of its two cuts, which is the potential's less what the bare slabs gain in DFT. Band edges are those of the unstrained bulk crystals in HSE06, plus any spin–orbit shift from r²SCAN in VASP, lined up by the atoms' potentials in each slab's middle, and followed to the interface along any field there.", "check_against_measurements": {"summary": "The barriers were compared with published measurements on 249 pairs, whatever face was measured and with a pair's two barriers related by its measured gap, and were 0.45 eV off for electrons and 0.53 for holes (root mean square), with the largest misses on wide gaps. Their differences between two substrates under one metal beat predicting none, though for electrons only narrowly without the gaps of over 5 eV, but those between two metals on one substrate didn't: they were 0.44 eV off against 0.38, though 70% of those measured at 0.2 eV or more had the right sign. The works were compared with those of 62 pairs, mostly from liquid drops on ceramics or glass and then raised by 28% (the median by which the solid metals' calculated surface energies exceed their liquids' measured surface tensions), and were 0.76 J/m² too high on average, most of all on nitrides, SiC and diamond, and their differences were worse than predicting none (1.04 against 0.54 J/m²). The dipole is unchecked. Where two metals' barriers were calculated to differ by 0.65 eV or more, the measured difference was typically a third of that, so a ranking of metals is the calculation's, and may not hold in real contacts. The 25 electron barriers that were calculated at 0.6 eV or less, with 1.5 eV or more for holes, were 0.5 eV too low on average. About a fifth of the library was added after this comparison: most of its magnets, ordered alloys and semimetals, every crystal of over 24 atoms, and those with Pr, Nd or a noble gas. Eleven electron barriers with those metals, seven of them Cr's, were then 0.77 eV off, or 0.43 without Cr on BN, which was 2.2 eV too low. Three more were stopped unfinished.", "properties": {"electron barrier": {"bar": "missed, with an error in a change of substrate of 0.63 eV, against a bar of 0.40 and 1.31 for predicting no change", "least_change_taken_as_resolved": "0.65 eV"}, "hole barrier": {"bar": "missed, with an error in a change of substrate of 0.80 eV, against a bar of 0.40 and 1.71 for predicting no change", "least_change_taken_as_resolved": "0.8 eV"}}, "failed": {"a barrier's change between two metals on one substrate": "an error of 0.44 eV, against a bar of 0.40 and 0.38 for predicting no change", "work of separation": "an error in a change of 1.04 J/m², against a bar of 0.45 and 0.54 for predicting no change"}}, "known_limit": "Against measurements of liquid metals on crystals with a gap, this method's works of separation did worse than predicting no change. They are those of ideal, clean faces, and can be many times the measured ones, above all on diamond, SiC and nitrides.", "warnings": ["Only those faces of Ca₂GeO₄ that have small cells were tried, so it may have one of lower energy.", "Nothing tests how far the two crystals would react in time, or whether this interface could be grown. Other faces, endings or oxygen contents can give very different values."], "caution": "Some of these results are doubtful; see the notes after them.", "substrate": {"formula": "Ca2GeO4", "space_group": "Pnma", "lattice_lengths_A": [11.354, 6.769, 5.237], "face": "(010)", "cells_in_the_ending": 1, "outer_planes_before_relaxing": "CaO₂, Ca₂Ge₂O₄ at 1.7 Å (the cut goes through a plane of Ca₂O₄, and leaves it partly filled, with CaO₂)", "on_the_relaxed_bare_face": "each element's outermost atom lies at a depth of 0.0 Å for O, 0.0 Å for Ca and 1.4 Å for Ge", "hse06_gap_eV": 5.45, "r2scan_rvv10_gap_without_spin_orbit_coupling_eV": 4.23, "spin_orbit_coupling_included": true, "bare_ionisation_energy_eV": 6.72, "bare_electron_affinity_eV": 1.27}, "film": {"formula": "Ba3SnO", "space_group": "Pm-3m", "lattice_lengths_A": [5.438, 5.438, 5.438], "face": "(100)", "cells_in_the_ending": 1, "outer_planes_before_relaxing": "Ba₂O, BaSn at 2.7 Å", "on_the_relaxed_bare_face": "each element's outermost atom lies at a depth of 0.0 Å for Ba, 0.5 Å for O and 3.1 Å for Sn", "note": "The lattice lengths are the unstrained crystal's, and the bare levels the strained film's.", "bare_work_function_eV": 2.6}, "fit": "2 cells of Ba₃SnO(100) on 1 of Ca₂GeO₄(010), with [010] along [001], in 59.5 Å² and 114 atoms; the film is strained by +4.4% and −3.7% in the plane and +0.1% along its normal", "values": {"electron_barrier_eV": 0.44, "hole_barrier_eV": 5.01, "work_of_separation_J_per_m2": 1.17, "shortest_distance_across_A": 2.18, "interface_dipole_eV": 0.89}, "standard_errors": {"electron_barrier_eV": 0.2, "hole_barrier_eV": 0.2, "interface_dipole_eV": 0.2}, "definitions": {"electron_barrier_eV": "The substrate's conduction edge less the Fermi level.", "hole_barrier_eV": "The Fermi level less the substrate's valence edge.", "work_of_separation_J_per_m2": "The energy to part the interface into two relaxed slabs, with the film still strained.", "shortest_distance_across_A": "The shortest distance between an atom of the substrate and one of the film.", "interface_dipole_eV": "How far joining raises the film's levels against the substrate's, from where a common vacuum level puts them.", "standard_errors": "Rough allowances for tied endings, a field in a slab, charge in r²SCAN's bands or a semimetal's gap on the k-mesh. They aren't statistical, and leave out the method's own error."}, "search": ["the learned potential PET-MAD, with D3's dispersion, relaxed 32 placings of 2 pairs of endings, and has a work of separation of 1.22 J/m² for this one", "Ca₂GeO₄ ends, before relaxing and in one cell of its face, in CaO₂, Ca₂Ge₂O₄ at 1.7 Å (the cut goes through a plane of Ca₂O₄, and leaves it partly filled, with CaO₂)", "Ba₃SnO ends, before relaxing and in one cell of its face, in Ba₂O, BaSn at 2.7 Å"], "other_endings": ["in the same DFT with Ba₃SnO ending in BaSn, Ba₂O at 2.7 Å, which ranks 0.06 J/m² behind: electron barrier 1.23 eV, hole barrier 4.22 eV, dipole +0.51 eV and work of separation 1.13 J/m², with a bare work function of 3.01 eV for Ba₃SnO and Ba–O nearest across (its joined cell's furthest atom, of Ba, moved 2.09 Å; less sure, for a rearranged joined cell and the start of a reaction or of mixing)"], "bonding": "shortest distance across 2.18 Å (O–Ca, the film's atom first); contacts within 1.17 times their covalent radii and 0.7 Å of both atoms' shortest: O–Ca 1.7 per nm² at 2.18 Å, Ba–O 8.4 per nm² at 2.60–2.85 Å", "structure": {"cell_A": [[5.237, 0.0, 0.0], [0.0, 11.354, 0.0], [0.0, 0.0, 50.4]], "symbols": "Ca O O Ca Ca Ge Ge O O O O O O Ca Ca O O Ca Ca Ge Ge O O O O O O Ca Ca O O Ca Ca Ge Ge O O O O O O Ca Ca O O Ca Ca Ge Ge O O O O O O Ca Ca O O Ca Ca Ge Ge O O O O O O Ca Ca O O Ca Ca Ge Ge O O O O O O Ca Ba Sn Ba Ba O Ba Sn Ba Ba O Ba Sn Ba Ba O Ba Sn Ba Ba O Ba Sn Ba Ba O Ba Sn Ba Ba O", "substrate_atoms": 84, "positions_from_the_learned_potential_A": [[4.99, 0.56, 7.43], [4.71, 2.89, 7.84], [3.81, 9.83, 7.39], [2.7, 2.63, 9.2], [5.11, 8.16, 8.81], [5.04, 4.38, 8.8], [2.89, 10.29, 8.79], [3.56, 0.56, 9.07], [4.4, 6.03, 8.59], [1.52, 4.49, 8.96], [1.13, 10.41, 8.69], [3.62, 9.38, 10.13], [4.14, 3.94, 10.32], [2.71, 5.81, 10.29], [5.2, 11.23, 10.59], [1.4, 1.78, 10.84], [1.08, 7.64, 10.76], [2.65, 8.81, 12.23], [5.23, 3.23, 12.19], [0.38, 6.78, 12.15], [2.24, 1.06, 12.22], [1.51, 10.79, 12.23], [1.18, 5.2, 12.13], [3.87, 6.77, 12.16], [3.98, 1.03, 12.19], [1.13, 7.54, 13.59], [1.49, 1.86, 13.59], [0.0, 0.0, 13.88], [2.62, 5.68, 13.88], [4.11, 3.81, 14.17], [3.75, 9.49, 14.17], [2.58, 2.51, 15.57], [0.04, 8.18, 15.57], [4.88, 4.58, 15.57], [2.98, 10.26, 15.57], [3.73, 0.53, 15.57], [4.13, 6.2, 15.57], [1.39, 4.62, 15.57], [1.23, 10.3, 15.57], [3.75, 9.49, 16.97], [4.11, 3.81, 16.97], [2.62, 5.68, 17.26], [0.0, 0.0, 17.26], [1.49, 1.86, 17.55], [1.13, 7.54, 17.55], [2.66, 8.85, 18.95], [5.2, 3.17, 18.95], [0.36, 6.77, 18.95], [2.26, 1.09, 18.95], [1.51, 10.83, 18.95], [1.11, 5.15, 18.95], [3.85, 6.73, 18.95], [4.0, 1.05, 18.95], [1.13, 7.54, 20.35], [1.49, 1.86, 20.35], [0.0, 0.0, 20.65], [2.62, 5.68, 20.65], [4.11, 3.81, 20.94], [3.75, 9.49, 20.94], [2.57, 2.47, 22.3], [0.03, 8.17, 22.26], [4.87, 4.57, 22.33], [2.99, 10.27, 22.32], [3.76, 0.52, 22.39], [4.12, 6.19, 22.37], [1.37, 4.6, 22.37], [1.25, 10.28, 22.42], [3.76, 9.48, 23.72], [4.09, 3.8, 23.73], [2.6, 5.65, 23.99], [5.22, 11.31, 24.15], [1.5, 1.76, 24.35], [1.09, 7.53, 24.3], [2.52, 8.86, 25.44], [0.01, 3.11, 25.59], [0.33, 6.81, 25.73], [2.26, 1.09, 25.82], [1.53, 10.82, 25.93], [1.03, 5.16, 25.71], [3.82, 6.86, 25.75], [4.01, 1.06, 25.88], [1.16, 7.54, 27.13], [1.51, 2.06, 27.09], [2.61, 5.61, 27.25], [2.64, 5.57, 43.01], [0.02, 8.42, 42.55], [0.02, 5.58, 40.13], [2.64, 8.42, 40.11], [2.64, 5.58, 40.28], [2.65, 5.57, 37.42], [0.03, 8.41, 37.42], [0.03, 5.57, 34.7], [2.65, 8.41, 34.7], [2.65, 5.57, 34.7], [2.63, 5.53, 32.05], [5.22, 8.4, 31.88], [5.23, 5.7, 29.6], [2.44, 8.7, 29.38], [2.6, 5.41, 29.4], [2.64, 11.25, 43.01], [0.02, 2.74, 42.55], [0.02, 11.26, 40.13], [2.64, 2.74, 40.11], [2.64, 11.26, 40.28], [2.65, 11.25, 37.42], [0.03, 2.73, 37.42], [0.03, 11.25, 34.7], [2.65, 2.73, 34.7], [2.65, 11.25, 34.7], [2.69, 11.28, 31.88], [0.03, 2.76, 31.91], [0.04, 0.08, 28.25], [2.57, 2.58, 29.43], [2.63, 11.17, 29.28]], "relaxed_positions_A": [[4.99, 0.56, 7.43], [4.71, 2.89, 7.84], [3.81, 9.83, 7.39], [2.7, 2.63, 9.2], [5.11, 8.16, 8.81], [5.04, 4.38, 8.8], [2.89, 10.29, 8.79], [3.56, 0.56, 9.07], [4.4, 6.03, 8.59], [1.52, 4.49, 8.96], [1.13, 10.41, 8.69], [3.62, 9.38, 10.13], [4.14, 3.94, 10.32], [2.71, 5.81, 10.29], [5.2, 11.23, 10.59], [1.4, 1.78, 10.84], [1.08, 7.64, 10.76], [2.65, 8.81, 12.23], [5.23, 3.23, 12.19], [0.38, 6.78, 12.15], [2.24, 1.06, 12.22], [1.51, 10.79, 12.23], [1.18, 5.2, 12.13], [3.87, 6.77, 12.16], [3.98, 1.03, 12.19], [1.13, 7.54, 13.59], [1.49, 1.86, 13.59], [0.0, 0.0, 13.88], [2.62, 5.68, 13.88], [4.11, 3.81, 14.17], [3.75, 9.49, 14.17], [2.58, 2.51, 15.57], [0.04, 8.18, 15.57], [4.88, 4.58, 15.57], [2.98, 10.26, 15.57], [3.73, 0.53, 15.57], [4.13, 6.2, 15.57], [1.39, 4.62, 15.57], [1.23, 10.3, 15.57], [3.75, 9.49, 16.97], [4.11, 3.81, 16.97], [2.62, 5.68, 17.26], [0.0, 0.0, 17.26], [1.49, 1.86, 17.55], [1.13, 7.54, 17.55], [2.66, 8.85, 18.95], [5.2, 3.17, 18.95], [0.36, 6.77, 18.95], [2.26, 1.09, 18.95], [1.51, 10.83, 18.95], [1.11, 5.15, 18.95], [3.85, 6.73, 18.95], [4.0, 1.05, 18.95], [1.13, 7.54, 20.35], [1.49, 1.86, 20.35], [0.0, 0.0, 20.65], [2.62, 5.68, 20.65], [4.11, 3.81, 20.94], [3.75, 9.49, 20.94], [2.57, 2.47, 22.35], [0.03, 8.18, 22.3], [4.88, 4.58, 22.33], [2.98, 10.28, 22.32], [3.76, 0.52, 22.36], [4.12, 6.2, 22.34], [1.38, 4.61, 22.34], [1.24, 10.29, 22.37], [3.75, 9.47, 23.71], [4.1, 3.8, 23.72], [2.62, 5.65, 24.0], [5.23, 11.3, 24.15], [1.5, 1.75, 24.32], [1.1, 7.53, 24.28], [2.53, 8.84, 25.47], [-0.0, 3.12, 25.62], [0.34, 6.78, 25.71], [2.26, 1.07, 25.8], [1.52, 10.8, 25.9], [1.07, 5.16, 25.66], [3.82, 6.85, 25.73], [4.01, 1.01, 25.83], [1.18, 7.54, 27.09], [1.5, 2.02, 27.07], [2.62, 5.62, 27.28], [2.6, 5.63, 43.1], [-0.02, 8.47, 42.64], [-0.01, 5.64, 40.21], [2.6, 8.47, 40.19], [2.6, 5.63, 40.37], [2.61, 5.62, 37.5], [-0.01, 8.46, 37.5], [-0.01, 5.62, 34.78], [2.61, 8.46, 34.78], [2.61, 5.62, 34.78], [2.61, 5.59, 32.13], [5.19, 8.45, 32.02], [5.21, 5.66, 29.71], [2.38, 8.65, 29.43], [2.58, 5.75, 29.45], [2.6, 11.3, 43.1], [-0.02, 2.8, 42.64], [-0.01, 11.31, 40.21], [2.6, 2.79, 40.19], [2.6, 11.31, 40.37], [2.61, 11.3, 37.5], [-0.01, 2.78, 37.5], [-0.01, 11.3, 34.78], [2.61, 2.78, 34.78], [2.61, 11.3, 34.78], [2.67, 11.31, 31.92], [0.0, 2.83, 32.03], [-0.0, 0.08, 28.21], [2.54, 2.54, 29.39], [2.59, 11.24, 29.31]], "largest_force_eV_per_A": 0.041}, "notes_on_the_results": {"warnings": ["Ca₂GeO₄'s bare levels, and so the dipole, are those of its partly filled plane, and may be far from a real surface's. So may the line-up, where the crystals hardly bond.", "The Fermi level has reached r²SCAN's own conduction band, whose carriers hold it back, so the barriers are less sure. The edges are read just behind the relaxed atoms.", "Ba₃SnO has few states at its Fermi level, which its faces, strain or doping can therefore move, and it's calculated without spin–orbit coupling."]}, "run_times": ["structure search with the learned potential PET-MAD and D3 (114 atoms): 267 s on 16 vCPUs (Intel Xeon).", "r²SCAN+rVV10 potentials and edges of a bulk crystal in our DFT code (28 atoms): 8 s on 16 vCPUs (AMD EPYC).", "HSE06 band edges of a bulk crystal in our DFT code (28 atoms): 22 s on 60 vCPUs (AMD EPYC).", "r²SCAN+rVV10 relaxation of a slab in our DFT code, 2 runs (84 to 114 atoms): 70 to 511 s each on 16 vCPUs (AMD EPYC, Intel Xeon).", "r²SCAN+rVV10 single point of a slab in our DFT code, 2 runs (84 to 114 atoms): 229 to 492 s each on 60 vCPUs (Intel Xeon).", "r²SCAN+rVV10 relaxation of a slab in our DFT code, 3 runs (30 to 114 atoms): 130 to 3,096 s each on 16 vCPUs (AMD EPYC, Intel Xeon).", "r²SCAN+rVV10 single point of a slab in our DFT code, 2 runs (30 atoms): 184 to 484 s each on 16 vCPUs (AMD EPYC, Intel Xeon).", "r²SCAN+rVV10 single point of a slab in our DFT code (114 atoms): 1,087 s on 60 vCPUs (AMD EPYC)."]}